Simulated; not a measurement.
{"formula": "Gd4GeO8", "space_group": "Pnma", "property": "phonon spectrum", "method": {"name": "harmonic phonons by finite displacements in r²SCAN", "program": "The DFT code for the forces and phonopy 4.13 for the interpolation, with our own scripts for the force constants and sums", "known_error": "In our tests of r²SCAN on magnetic insulators, mostly with a U, the highest optical frequency at Γ, without any longitudinal shift, was typically 1% from the measured one and at worst 35% (17 crystals), and the entropy, which lacks the spins' part, up to 22% too low (4)."}, "notes": ["The force constants are from frozen waves at 8 distinct wavevectors, on a superlattice that is at least 11 Å across.", "Its magnetic state has less symmetry than its space group, as has any distortion that comes with it, which can split modes, and where it makes two kinds of one named point, the softer is listed.", "The LO–TO splitting is from Born charges and ε∞ found by perturbation theory with PBEsol, on the crystal as relaxed in PBEsol, so the longitudinal modes and the highest frequency are less sure than the rest.", "The sums over the modes are given whether or not the crystal survives to each temperature, and leave out anharmonicity, thermal expansion and the spins' part.", "An instability between the calculated wavevectors could be missed, as could a weak one to a uniform strain.", "The Debye temperature is that of a Debye spectrum with the same mean frequency, and can lie far from the usual one, which rests on the sound waves.", "The dispersion's lines are in the reciprocal axes of the conventional cell, and run from Γ up to the wave that doubles the primitive cell. A point with * is interpolated, which is least sure for the lowest branches, and can make a real mode imaginary. At ζ = 0 the longitudinal modes have their shift for that direction. The moments make some equivalent directions unlike. Each line is only one of those, and its indices don't say which. Only the lowest and the highest modes are listed, and … stands for the rest.", "Wavevectors q are in the reciprocal axes of the conventional cell.", "The remaining notes are on the crystal's structure and ground state.", "The gap in r²SCAN is typically 20 to 30% too narrow, by our tests.", "r²SCAN can choose the wrong magnetic order, or give one to a crystal that really has none."], "caution": "The crystal's structure or ground state is in some doubt; see the notes after the results.", "values": {"has_imaginary_modes": false, "highest_frequency_cm-1": 769, "optical_frequencies_at_gamma_cm-1": [27, 44, 44, 52, 52, 56, 57, 82, 88, 89, 90, 91, 91, 101, 102, 105, 107, 111, 112, 114, 119, 119, 120, 121, 122, 123, 128, 128, 129, 131, 134, 135, 142, 145, 146, 152, 156, 160, 161, 163, 165, 166, 169, 171, 172, 177, 181, 184, 185, 188, 194, 200, 201, 204, 207, 208, 208, 218, 222, 222, 226, 240, 240, 248, 252, 272, 273, 279, 280, 290, 290, 291, 295, 296, 297, 297, 298, 311, 314, 317, 318, 319, 321, 328, 332, 333, 334, 339, 340, 340, 340, 346, 346, 349, 355, 362, 362, 365, 367, 371, 376, 379, 379, 380, 383, 385, 388, 397, 399, 400, 412, 415, 416, 417, 428, 430, 441, 441, 467, 472, 474, 475, 477, 506, 533, 543, 543, 548, 548, 549, 560, 563, 564, 591, 594, 596, 597, 671, 671, 671, 673, 698, 698, 707, 714, 714, 726, 731, 737, 757, 758, 768, 769], "frequencies_at_zone_boundary_cm-1": {"q = (1/2, 0, 0)": [24, 24, 25, 25, 35, 35, 45, 45, 70, 70, 72, 72, 91, 91, 93, 93, 100, 100, 112, 112, 113, 113, 117, 117, 118, 118, 123, 123, 126, 126, 128, 128, 132, 132, 140, 140, 144, 144, 154, 154, 158, 158, 165, 165, 172, 172, 173, 173, 176, 176, 186, 186, 193, 193, 198, 198, 206, 206, 214, 214, 218, 218, 225, 225, 240, 240, 250, 250, 273, 273, 280, 280, 290, 290, 296, 296, 297, 297, 298, 298, 315, 315, 316, 316, 318, 318, 329, 329, 337, 337, 342, 342, 344, 344, 344, 344, 358, 358, 364, 364, 371, 371, 374, 374, 379, 379, 386, 386, 390, 390, 398, 398, 411, 411, 416, 416, 424, 424, 441, 441, 469, 469, 474, 474, 476, 476, 533, 533, 543, 543, 549, 549, 561, 561, 566, 566, 594, 594, 597, 597, 671, 671, 673, 673, 698, 698, 714, 714, 728, 728, 740, 740, 758, 758, 769, 769], "q = (1/2, 0, 1/2)": [39, 39, 67, 67, 68, 68, 68, 68, 81, 81, 86, 86, 92, 92, 97, 97, 99, 99, 105, 105, 105, 105, 111, 111, 112, 112, 114, 114, 121, 121, 130, 130, 135, 135, 137, 137, 151, 151, 152, 152, 176, 176, 176, 176, 180, 180, 181, 181, 190, 190, 191, 191, 191, 191, 192, 192, 194, 194, 199, 199, 210, 210, 213, 213, 250, 250, 252, 252, 252, 252, 256, 256, 273, 273, 303, 303, 320, 320, 320, 320, 321, 321, 338, 338, 339, 339, 342, 342, 355, 355, 362, 362, 364, 364, 369, 369, 374, 374, 384, 384, 389, 389, 390, 390, 394, 394, 407, 407, 410, 410, 416, 416, 416, 416, 426, 426, 430, 430, 439, 439, 442, 442, 447, 447, 515, 515, 516, 516, 517, 517, 540, 540, 542, 542, 549, 549, 563, 563, 567, 567, 698, 698, 698, 698, 705, 705, 705, 705, 715, 715, 719, 719, 763, 763, 764, 764], "q = (0, 0, 1/2)": [41, 41, 65, 65, 67, 67, 72, 72, 80, 80, 83, 83, 93, 93, 95, 95, 101, 101, 104, 104, 105, 105, 110, 110, 116, 116, 118, 118, 122, 122, 125, 125, 136, 136, 137, 137, 147, 147, 155, 155, 174, 174, 179, 179, 180, 180, 181, 181, 186, 186, 190, 190, 192, 192, 192, 192, 195, 195, 200, 200, 210, 210, 212, 212, 250, 250, 252, 252, 253, 253, 255, 255, 273, 273, 303, 303, 320, 320, 320, 320, 323, 323, 331, 331, 340, 340, 352, 352, 355, 355, 355, 355, 362, 362, 372, 372, 373, 373, 384, 384, 389, 389, 394, 394, 394, 394, 402, 402, 415, 415, 415, 415, 417, 417, 425, 425, 428, 428, 439, 439, 443, 443, 447, 447, 515, 515, 516, 516, 517, 517, 540, 540, 542, 542, 549, 549, 562, 562, 567, 567, 696, 696, 700, 700, 705, 705, 705, 705, 716, 716, 719, 719, 763, 763, 764, 764], "q = (0, 1/2, 0)": [46, 46, 55, 55, 58, 58, 67, 67, 80, 80, 82, 82, 88, 88, 88, 88, 103, 103, 112, 112, 112, 112, 115, 115, 117, 117, 125, 125, 132, 132, 133, 133, 140, 140, 143, 143, 144, 144, 147, 147, 159, 159, 167, 167, 167, 167, 178, 178, 179, 179, 187, 187, 189, 189, 192, 192, 197, 197, 199, 199, 209, 209, 211, 211, 248, 248, 255, 255, 282, 282, 284, 284, 290, 290, 294, 294, 301, 301, 305, 305, 307, 307, 314, 314, 316, 316, 327, 327, 334, 334, 336, 336, 342, 342, 352, 352, 355, 355, 358, 358, 363, 363, 368, 368, 384, 384, 391, 391, 391, 391, 397, 397, 409, 409, 418, 418, 436, 436, 437, 437, 471, 471, 473, 473, 511, 511, 520, 520, 525, 525, 535, 535, 573, 573, 573, 573, 592, 592, 592, 592, 671, 671, 671, 671, 705, 705, 707, 707, 734, 734, 736, 736, 766, 766, 766, 766], "q = (1/2, 1/2, 0)": [51, 51, 51, 51, 62, 62, 62, 62, 82, 82, 82, 82, 89, 89, 89, 89, 104, 104, 104, 104, 115, 115, 115, 115, 122, 122, 122, 122, 132, 132, 132, 132, 139, 139, 139, 139, 146, 146, 146, 146, 165, 165, 165, 165, 174, 174, 174, 174, 181, 181, 181, 181, 190, 190, 190, 190, 198, 198, 198, 198, 210, 210, 210, 210, 252, 252, 252, 252, 283, 283, 283, 283, 292, 292, 292, 292, 302, 302, 302, 302, 311, 311, 311, 311, 321, 321, 321, 321, 336, 336, 336, 336, 347, 347, 347, 347, 355, 355, 355, 355, 367, 367, 367, 367, 388, 388, 388, 388, 392, 392, 392, 392, 415, 415, 415, 415, 436, 436, 436, 436, 472, 472, 472, 472, 514, 514, 514, 514, 532, 532, 532, 532, 573, 573, 573, 573, 592, 592, 592, 592, 671, 671, 671, 671, 706, 706, 706, 706, 735, 735, 735, 735, 766, 766, 766, 766], "q = (0, 1/2, 1/2)": [58, 59, 65, 65, 78, 78, 84, 84, 88, 88, 95, 95, 97, 97, 103, 103, 104, 104, 107, 107, 110, 110, 112, 112, 121, 121, 125, 125, 132, 132, 135, 135, 145, 145, 147, 147, 154, 154, 159, 159, 163, 163, 164, 164, 167, 167, 172, 172, 176, 176, 179, 179, 183, 183, 185, 185, 192, 192, 195, 195, 213, 213, 218, 218, 245, 245, 247, 247, 269, 269, 274, 274, 303, 303, 308, 308, 314, 314, 319, 319, 327, 327, 340, 340, 341, 341, 348, 348, 350, 350, 352, 352, 360, 360, 367, 367, 368, 368, 377, 377, 382, 382, 390, 390, 393, 393, 396, 396, 411, 411, 411, 411, 422, 422, 427, 427, 435, 435, 436, 436, 458, 458, 458, 458, 503, 503, 505, 505, 532, 532, 533, 533, 546, 546, 547, 547, 561, 561, 562, 562, 691, 691, 691, 691, 702, 702, 702, 702, 729, 729, 729, 729, 762, 762, 763, 763], "q = (1/2, 1/2, 1/2)": [63, 63, 64, 64, 80, 80, 80, 80, 86, 86, 86, 86, 104, 104, 104, 104, 107, 107, 107, 107, 112, 112, 112, 112, 123, 123, 123, 123, 133, 133, 133, 133, 146, 146, 146, 146, 157, 157, 157, 157, 163, 163, 163, 163, 166, 166, 166, 166, 181, 181, 181, 181, 183, 183, 183, 183, 193, 193, 193, 193, 215, 215, 215, 215, 246, 246, 246, 246, 272, 272, 272, 272, 305, 305, 305, 305, 317, 317, 317, 317, 334, 334, 334, 334, 341, 341, 341, 341, 354, 354, 354, 354, 364, 364, 364, 364, 371, 371, 371, 371, 387, 387, 387, 387, 394, 394, 394, 394, 411, 411, 411, 411, 424, 424, 424, 424, 436, 436, 436, 436, 458, 458, 458, 458, 504, 504, 504, 504, 532, 532, 533, 533, 547, 547, 547, 547, 561, 561, 561, 561, 691, 691, 691, 691, 702, 702, 702, 702, 729, 729, 729, 729, 763, 763, 763, 763]}, "dispersion_cm-1": {"(ζ, 0, 0)": {"ζ = 0": [0, 0, 0, 27, 44, 44, 52, 53, 56, 57, 82, 88, 89, 90, 91, 91, 101, "…", 738, 757, 758, 768, 769], "ζ = 1/4*": [12, 13, 18, 33, 36, 37, 48, 54, 60, 63, 80, 80, 88, 90, 94, "…", 739, 739, 757, 758, 768, 769], "ζ = 1/2": [24, 24, 25, 25, 35, 35, 45, 45, 70, 70, 72, 72, 91, 91, 93, 93, 100, 100, 112, 112, 113, 113, 117, 117, 118, 118, 123, 123, 126, 126, "…", 714, 714, 728, 728, 740, 740, 758, 758, 769, 769]}, "(0, ζ, 0)": {"ζ = 0": [0, 0, 0, 27, 44, 44, 52, 53, 56, 57, 82, 88, 89, 90, 91, 91, 101, "…", 737, 757, 758, 768, 769], "ζ = 1/4*": [29, 30, 38, 43, 50, 56, 58, 63, 64, 80, 80, 85, 87, 96, 97, "…", 738, 742, 760, 761, 768, 768], "ζ = 1/2": [46, 46, 55, 55, 58, 58, 67, 67, 80, 80, 82, 82, 88, 88, 89, 89, 103, 103, 112, 112, 112, 112, 115, 115, 117, 117, 125, 125, 132, 132, "…", 707, 707, 734, 734, 736, 736, 766, 766, 766, 766]}, "(0, 0, ζ)": {"ζ = 0": [0, 0, 0, 27, 44, 44, 52, 55, 56, 57, 82, 88, 90, 91, 91, 93, 101, "…", 737, 757, 764, 768, 769], "ζ = 1/4*": [29, 40, 40, 41, 50, 54, 65, 74, 78, 85, 88, 90, 91, 91, 92, "…", 727, 759, 763, 766, 768], "ζ = 1/2": [41, 41, 65, 65, 67, 67, 71, 71, 80, 80, 83, 83, 93, 93, 95, 95, 101, 101, 104, 104, 105, 105, 110, 110, 116, 116, 119, 119, 122, 122, "…", 705, 705, 705, 705, 716, 716, 719, 719, 763, 763, 764, 764]}}, "density_of_states": {"bin_width_cm-1": 40, "percent_of_modes": [1, 5, 11, 9, 11, 4, 5, 6, 9, 9, 6, 3, 2, 4, 4, 0, 1, 4, 2, 2]}, "mean_frequency_cm-1": 322, "mean_frequency_by_element_cm-1": {"Gd": 141, "Ge": 296, "O": 416}, "debye_temperature_of_the_mean_frequency_K": 618, "widest_gap_cm-1": 73, "branch_groups": [{"branches": 64, "range_cm-1": [0, 226], "kinetic_energy_percent": {"Gd": 72, "O": 17, "Ge": 11}}, {"branches": 76, "range_cm-1": [240, 597], "kinetic_energy_percent": {"O": 93}}, {"branches": 12, "range_cm-1": [670, 742], "kinetic_energy_percent": {"O": 85, "Ge": 15}}, {"branches": 4, "range_cm-1": [757, 769], "kinetic_energy_percent": {"O": 94}}], "zero_point_energy_meV_per_atom": 59.9, "vibrational_free_energy_meV_per_atom": {"50 K": 60, "100 K": 58, "200 K": 46, "298 K": 27, "600 K": -69, "1000 K": -252}, "vibrational_entropy_J_per_K_mol_atoms": {"50 K": 1.9, "100 K": 6.3, "200 K": 15.1, "298 K": 22.3, "600 K": 37.6, "1000 K": 49.9}, "isochoric_heat_capacity_J_per_K_mol_atoms": {"50 K": 3.8, "100 K": 9.2, "200 K": 16.3, "298 K": 19.9, "600 K": 23.4, "1000 K": 24.3}, "isochoric_specific_heat_at_298_K_J_per_g_K": 0.311, "mean_on_site_force_constant_N_per_m": {"Gd": 234, "Ge": 566, "O": 191}, "rms_displacement_along_one_axis_at_298_K_Å": {"Gd": 0.071, "Ge": 0.069, "O": 0.091}, "rms_displacement_along_one_axis_at_0_K_Å": {"Gd": 0.031, "Ge": 0.035, "O": 0.057}, "rms_displacement_by_axis_at_298_K_Å": {"Gd": {"a": 0.079, "b": 0.065, "c": 0.068}, "Ge": {"a": 0.077, "b": 0.066, "c": 0.063}, "O": {"a": 0.101, "b": 0.085, "c": 0.086}}}, "structure": {"cell": {"a": 18.364, "b": 7.23, "c": 5.525}, "sites": [["Gd", "4c", 0.0191, 0.25, 0.0235], ["Gd", "4c", 0.216, 0.25, 0.0287], ["Gd", "8d", 0.0986, 0.0059, 0.5285], ["Ge", "4c", 0.3191, 0.25, 0.4909], ["O", "4c", 0.1206, 0.25, 0.274], ["O", "4c", 0.122, 0.25, 0.774], ["O", "4c", 0.3358, 0.25, 0.807], ["O", "4c", 0.3993, 0.25, 0.3126], ["O", "8d", 0.0086, 0.5241, 0.259], ["O", "8d", 0.2277, 0.5578, 0.8722]], "relaxed_in": "r²SCAN", "starting_structure": "a guess, made by putting other elements into another crystal's structure, and relaxing or resizing it with learned potentials"}, "ground_state": {"method": "r²SCAN", "program": "dft", "energy_above_hull_meV_per_atom": 0, "magnetic_order": "antiferromagnetic", "kind_of_order_is_decided_in_this_method": false}, "notes_on_the_results": {"notes": ["The optical frequencies at Γ are without the shift of the longitudinal modes, which takes none above the highest.", "The zone's boundary is listed only where a wave doubles the cell. The softest mode there has 76% of its kinetic energy on Gd and 15% on O, and moves the atoms mostly along c.", "The forces are those of its calculated antiferromagnetic order at 0 K.", "The remaining notes are on the crystal's structure and ground state.", "The magnetic order is undecided, since the lowest states are too close to rank with confidence."]}, "run_times": {"this_property": ["r²SCAN single point, 352 runs (spin-polarised): from 71 s (52 atoms, 32 k-points) to 5.5 min (104 atoms, 16 k-points) on 16 vCPUs (AMD EPYC), summing to 22 h.", "PBEsol single point, 2 runs (52 atoms, spin-polarised): 26 s (16 k-points) and 95 s (64 k-points) on 16 vCPUs (AMD EPYC).", "PBEsol relaxation (52 atoms, 16 k-points, spin-polarised, 7 steps): 57 s on 16 vCPUs (AMD EPYC).", "PBEsol single point with band energies, 2 runs (52 atoms, 64 k-points, spin-polarised): 2.5 min (bands at 21 k-points) and 2.8 min (bands at 44 k-points) on 16 vCPUs (AMD EPYC).", "PBEsol DFPT permittivity and Born charges with their ground state (52 atoms, 24 k-points, further k-points of its own for the field's response, spin-polarised): 6.0 min on 16 vCPUs (AMD EPYC).", "phonopy, phonon spectrum and thermal properties from given force constants (52 atoms): 23 s on 4 vCPUs (AMD EPYC).", "phonopy, phonon density of states from given force constants (52 atoms): 8 s on 4 vCPUs (AMD EPYC).", "phonopy, phonon dispersion from given force constants (52 atoms): 3 s on 4 vCPUs (AMD EPYC).", "Together these used 353 vCPU-hours."]}}